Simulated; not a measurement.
{"formula": "Sr2SnSe4", "space_group": "P2_1/c", "property": "orbital make-up of the electronic states", "method": {"name": "r²SCAN+rVV10, with Löwdin's projections of the states", "program": "our DFT code", "known_error": "In our tests on 61 crystals, our DFT code and VASP agreed within 0.05 eV on a centre and 1 point on a share nine times in ten, but another choice of orbitals often changes a share by 10 to 60% of itself, and typically moves a centre by 0.1 eV, or by 0.3 for an early metal's d and 0.7 for a metal's p."}, "notes": ["Our DFT code projects the states on free atoms' orbitals, made orthogonal by Löwdin's method, and our own script averages over energy, so counts and shares are approximate.", "A shell's centre is the mean energy of the middle 80% of its filled states, over all its element's atoms, and its marks are the means around their 10% and 90% points. Its count includes its share of the bonds, so a formally empty shell has one too.", "Energies are from the valence-band top, and states are counted down to −17 eV. A shell may have gaps between its marks, so its centre is a mean and needn't be a level. Weight in a distant band can pull a mark far out, and the centre too.", "The shares of the highest filled and the lowest empty state are means over any states that are degenerate with them. Those within 0.3 eV can differ, since a flatter band nearby can outweigh that state.", "The rest of the states lies in shells that aren't named, such as most elements' outer s, or in no orbital, as between the atoms. Most metals' empty p shells aren't projected on, so their neighbours' counts and shares take in part of that weight.", "The empty d shell of Sr is projected on for the shares, and not for the counts.", "The d shell of Sr is wide enough to take in part of the neighbours' states, so its weight in the filled states can be too high.", "These states are calculated without spin–orbit coupling, which would split Se 4p and Sn 5p.", "The remaining notes are on the crystal's structure and ground state.", "The gap in r²SCAN+rVV10 is typically 20 to 30% too narrow, by our tests."], "values": {"filled_shells": {"Sn 5s": {"electrons_per_atom": 1.2, "centre_eV": -8.15, "lower_mark_eV": -13.1, "upper_mark_eV": -5.9}, "Sn 5p": {"electrons_per_atom": 2.2, "centre_eV": null, "lower_mark_eV": null, "upper_mark_eV": -2.1}, "Se 4p": {"electrons_per_atom": 4.9, "centre_eV": -2.03, "lower_mark_eV": -4.1, "upper_mark_eV": -0.7}}, "shares_within_0.3_eV_of_the_valence_band_top_percent": {"Se 4p": 85, "Sr 4d": 5, "Sn 5p": 4, "Sn 5s": 1, "the rest": 5}, "shares_within_0.3_eV_of_the_conduction_band_bottom_percent": {"Se 4p": 42, "Sn 5s": 29, "Sr 4d": 12, "Sn 5p": 2, "the rest": 15}, "shares_of_the_highest_filled_state_percent": {"Se 4p": 88, "Sr 4d": 5, "Sn 5p": 3, "the rest": 5}, "shares_of_the_lowest_empty_state_percent": {"Se 4p": 36, "Sn 5s": 24, "Sr 4d": 8, "Sn 5p": 1, "the rest": 31}}, "structure": {"cell": {"a": 8.065, "b": 9.299, "c": 11.871, "beta": 112.27}, "sites": [["Sr", "4e", 0.045, 0.1614, 0.3484], ["Sr", "4e", 0.4204, 0.1342, 0.1696], ["Sn", "4e", 0.2915, 0.6821, 0.9849], ["Se", "4e", 0.0397, 0.6432, 0.4412], ["Se", "4e", 0.2497, 0.6103, 0.7709], ["Se", "4e", 0.2568, 0.0212, 0.6156], ["Se", "4e", 0.4161, 0.1824, 0.9042]], "relaxed_in": "r²SCAN+rVV10", "starting_structure": "a guess, made by putting other elements into another crystal's structure, and relaxing or resizing it with learned potentials"}, "ground_state": {"method": "r²SCAN+rVV10", "program": "our DFT code", "energy_above_hull_meV_per_atom": 37, "magnetic_order": "none"}, "notes_on_the_results": {"notes": ["Part of Sn 5p lies far down, among the s bands, which pull its lower mark down to −12.4 eV, and can pull its centre too, which comes out at −5.21 eV, so neither is given as a value.", "The remaining notes are on the crystal's structure and ground state.", "Another structure of this formula, one built by analogy with a form of Sr₂GeSe₄, in space group Ama2, lies 24 meV per atom below the crystal."]}, "run_times": {"this_property": ["Our DFT code, r²SCAN+rVV10 single point with density of states, 2 runs (28 atoms, 36 k-points, 240-point k-mesh for the density of states): 2.1 to 2.6 min each on 16 vCPUs (AMD EPYC).", "Of these, the runs added for the analysis of the shells (methods run: r²SCAN+rVV10) used 41 vCPU-minutes.", "Of these, the runs added for the analysis of the band edges (methods run: r²SCAN+rVV10) used 34 vCPU-minutes.", "A calculation may also rest on runs that weren't added for it."]}}